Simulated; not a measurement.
{"film": "amorphous In–Ga–Zn oxide (In:Ga:Zn = 4:2:3)", "defect": "one added Cl", "method": "Plane-wave PAW DFT in our DFT code, at the one k-point (¼, ¼, ¼) and at the film's own fixed lattice. r²SCAN found the structures, with the middle of a smooth cutoff at 330 eV in the searches and then at 540 eV. HSE06, DD-PBE0 and HISS are single points at those structures, at 510 eV. DD-PBE0 has 1/ε∞ = 0.267 of exact exchange, by the film's calculated ε∞, and HISS is a double range-separated hybrid. An even number of electrons was relaxed without spin, and then tested for a lower magnetic state in r²SCAN, but not in the hybrids. \"HSE06, relaxed\" is no single point, but has each structure converged again in HSE06. At each charge DFT relaxed starting structures about the site. Where a first round of those gave a form of the wanted sort, with an even number of electrons, a learned potential proposed more. The lowest form of that sort was taken, which needn't be the lowest in the cell. Where hops were searched, it then settled, step by step, into any lower minimum that it reaches with its charge kept, either over less than 0.2 eV or, if that minimum is no hop away, by a way no higher than its lowest hop. The film wasn't annealed about it. Only the ion Cl⁻ was searched, between the film's atoms or in the place of an O that it pushes out. The first starts lay within about 3.5 Å of the chosen O, and were followed wherever they relaxed to. A hop moves the defect by over 1.5 Å, or changes which anions are bonded to each other. It keeps its charge all the way, and in r²SCAN has a barrier back of at least 0.15 eV. Ways on which the charge leaves for a band weren't aimed at, and don't count. A move of under 2.5 Å counts only if the ion both loses a metal and gains one. Changing places with an O was hardly searched. A hop may only cross the void that it's in, and leaving that can take several times as much, so the lowest doesn't show how mobile it is. A hop's barrier is r²SCAN's highest saddle over the start, with no zero-point energy or correction for images. Where it has several, those within 0.1 eV of that one were tested too, and some lower ones, as where its prefactor is large. Its rate adds the waiting time over any of them that lengthens the wait by a quarter or more in some method. An untested one may still be the slowest. A rate is along that one way, and counts no time in any minimum but the start. A hop's end may fall further. A single hop may be undone, so these aren't the activation energies of diffusion. Rates are from harmonic transition-state theory with quantum modes and no thermal expansion, times Skodje and Truhlar's tunnelling factor for a parabolic barrier. A prefactor is one saddle's rate divided by exp(−barrier/kT), so it includes the zero-point energy, which the barrier leaves out. Every method's rate has r²SCAN's prefactor, in which any other mode within 15 cm⁻¹ of zero counts as 15. A hop is a site's lowest of its sort in r²SCAN, even where the defect would sooner ionise. A site has no value where none of that sort was converged, and may have none where its search suggests a lower one, so those that have one needn't be typical. Nor has it one in a method in which the hop is shallow, with a filled level at its start or a counted saddle over the conduction edge or within 0.3 eV of it. Of a site's hops that end with the same sort of bonds among anions, only the lowest counts, and none does where a lower way was left unjoined. Two sites that lead to one form and hop count once. Each quantity is over the sites that have it in all the methods shown, if there are at least four, and a method that lacks over a fifth of its sites isn't shown. Any groups are by the metals about the defect's anion at the start.", "film's_making": "The film is modelled by 6 cubic, periodic and stoichiometric cells of 168 atoms, with no surface and no hydrogen of their own. A learned potential cooled each from a melt, at 10 K/ps from 1,900 to 700 K, at no pressure. 2 more of this film's cells were dropped for beginning to crystallise. r²SCAN relaxed the cells to zero pressure, though a cube keeps a shear stress of about 1 GPa, and aged them: it put a vacancy (neutral, and +2) or a proton at each O, or a hydride beside each metal atom, relaxed, undid that and relaxed again, and kept any form that was over 0.04 eV lower with no O–O or metal–metal bond. A wider search can still find lower ones. A sputtered or ALD film isn't made so, and its structure may differ.", "known_errors": {"hops": "At 14 sites of seven such defects in two compositions, r²SCAN's search was repeated with about twice the starts and paths. Two, of F and Cl in an O's place, found lower starts and hadn't ended. Of the others' 14 lowest barriers, eight stayed within 0.05 eV, and six fell, by 3 to 23%, so a lower hop is often missed. Converged again in cells four times as large, in r²SCAN at the lower cutoff, 13 barriers moved by 0.06 eV (root mean square; 4% of their mean), and one of them by about 20%. Another, which moves 26 atoms, didn't converge there. At the same structures, 94 r²SCAN barriers, none of them O₂'s, differed in VASP by 0.05 eV (root mean square; 4% of their mean), and the oxide ion's by 9%. Against the RPA at the same structures, 131 barriers of F, Cl, N₂ and the oxide ion differed by 8% in r²SCAN, 4% in HSE06, 5% in DD-PBE0 and 14% in HISS (root mean squares, over their mean of 1.3 eV). These defects' prefactors weren't tested, and nor was the harmonic approximation."}, "lab_check": {"hops": "We know of no measured barrier or rate that is surely this defect's, so these values are unchecked."}, "density_g/cm³": 6.04, "sites": "6 in 6 cells, each an O that was chosen at random, apart from its cell's others", "of_which_are_in_a_lower_form_of_their_cell,_to_which_the_defect_led,_and_needn't_be_typical": 1, "sites_at_which_a_hop_was_found,_by_charge": {"−1": 6}, "the barrier of the lowest hop found at charge −1 (Cl moves to another place), in eV": {"sites": 5, "mean": {"r²SCAN": 1.12, "HSE06": 1.16, "DD-PBE0": 1.17, "HISS": 1.23, "HSE06, relaxed": 1.17}, "standard_deviation": {"r²SCAN": 0.33, "HSE06": 0.31, "DD-PBE0": 0.31, "HISS": 0.33, "HSE06, relaxed": 0.31}, "least": {"r²SCAN": 0.61, "HSE06": 0.69, "DD-PBE0": 0.7, "HISS": 0.83, "HSE06, relaxed": 0.69}, "most": {"r²SCAN": 1.43, "HSE06": 1.45, "DD-PBE0": 1.47, "HISS": 1.56, "HSE06, relaxed": 1.46}}, "log10 of the rate per second of the lowest hop found at charge −1 (Cl moves to another place), at 100 °C": {"sites": 5, "mean": {"r²SCAN": -2.3, "HSE06": -2.9, "DD-PBE0": -3.0, "HISS": -4.0, "HSE06, relaxed": -3.0}, "standard_deviation": {"r²SCAN": 4.8, "HSE06": 4.4, "DD-PBE0": 4.4, "HISS": 4.4, "HSE06, relaxed": 4.4}}, "log10 of the rate per second of the lowest hop found at charge −1 (Cl moves to another place), at 250 °C": {"sites": 5, "mean": {"r²SCAN": 2.0, "HSE06": 1.6, "DD-PBE0": 1.5, "HISS": 0.8, "HSE06, relaxed": 1.5}, "standard_deviation": {"r²SCAN": 3.5, "HSE06": 3.2, "DD-PBE0": 3.2, "HISS": 3.1, "HSE06, relaxed": 3.2}}, "log10 of the rate per second of the lowest hop found at charge −1 (Cl moves to another place), at 400 °C": {"sites": 5, "mean": {"r²SCAN": 4.4, "HSE06": 4.0, "DD-PBE0": 4.0, "HISS": 3.5, "HSE06, relaxed": 4.0}, "standard_deviation": {"r²SCAN": 2.8, "HSE06": 2.5, "DD-PBE0": 2.5, "HISS": 2.5, "HSE06, relaxed": 2.5}}}